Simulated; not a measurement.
{"title": "Diffusion of Na through CoSi₂, as an interstitial", "series": ["Guests in CoSi₂, between the sites", "Na in silicides, between the sites"], "method": "Plane-wave PAW DFT in our DFT code, in a neutral periodic cell of the ideal crystal, of fixed size, at 0 K, with no zero-point energy or spin–orbit coupling. The learned potential PET-OMat-S 1.0 proposed starting structures, and gives none of the values. r²SCAN relaxed them with quicker settings: a 2×2×2 k-mesh, a smearing of 0.2 eV, coarser grids, larger cores for a host's late metals, and plane waves that fade out around 390 eV. r²SCAN's energies are single points at those structures, on a 5×5×5 mesh (interpolated from a coarser one) with that cutoff at 510 eV and a search for lower electronic and magnetic states, and are extrapolated from a smearing of 0.1 eV to none. PBEsol, RPBE and optB86b-vdW gave single points on the coarse mesh, with spin only where r²SCAN has moments and with those structures stretched to each one's own lattice, and take r²SCAN's correction for the mesh.", "search": "The potential found 22 forms and tried 93 paths between them. r²SCAN then made 20 relaxations, screened the saddles that could matter by single points, and made 2 climbing-image elastic bands, from bent starts. No saddle's vibrations were calculated. The search lets the guest push out a host atom that stays near, but adds no other defect to the ideal crystal. This is diffusion through the perfect lattice, while in a real film grain boundaries are often much faster.", "definitions": "The migration barrier is the highest saddle of the lowest path found on which the guest can travel without end, over the defect's lowest form. The highest saddle over the guest's own element is the solution energy plus the barrier. The guest comes from body-centred cubic Na. A relaxation volume is by how much the defect would swell a free crystal, and directions are on the conventional cell's three axes.", "known_errors": "Interstitials' barriers in compounds haven't been checked against measurements. In tests, a final mesh 1.6 times as dense moved 9 barriers by 0.01 eV on average (0.4% of their size, and 0.03 eV at most), and 21 vacancies' formation energies by 0.03 eV on average (1.4% of their size, and 0.13 eV at most). Cells of twice the size moved 14 barriers by 0.09 eV on average (3.0% of their size, and 0.39 eV at most), and 12 vacancies' formation energies by 0.07 eV on average (2.3% of their size, and 0.29 eV at most). VASP in our DFT code's place moved 7 barriers by 0.01 eV on average (0.3% of their size, and 0.02 eV at most), and 4 vacancies' formation energies by 0.01 eV on average (0.3% of their size, and 0.02 eV at most). The search can miss a lower path or form. Of 53 routes that a test searched again, twice as hard and with other potentials, 4 ended with a saddle or a resting form over 0.1 eV lower, and 2 with one that much higher, by up to 23% of the barrier. ", "host": {"name": "CoSi₂", "structure": "fluorite", "space_group": "Fm-3m (225)", "r²SCAN lattice constants, Å": [5.316, 5.316, 5.316], "r²SCAN bulk modulus, GPa": 197, "supercell": "192 sites, at least 15.04 Å from their images", "formation energy, eV per atom": {"r²SCAN": -0.41, "PBEsol": -0.58, "RPBE": -0.41, "optB86b-vdW": -0.45}, "r²SCAN mean Bader charges, e": {"Co": -1.16, "Si": 0.58}, "r²SCAN chemical potentials, in eV from the pure elements'": {"Co-rich": {"Co": 0.0, "Si": -0.62}, "Si-rich": {"Co": -1.23, "Si": 0.0}}}, "values": {"migration barrier, eV": {"r²SCAN": 2.39, "PBEsol": 2.4, "RPBE": 2.17, "optB86b-vdW": 2.29}, "solution energy, eV": {"r²SCAN": 3.03, "PBEsol": 2.99, "RPBE": 3.08, "optB86b-vdW": 2.85}, "highest saddle over the guest's own element, eV": {"r²SCAN": 5.42, "PBEsol": 5.39, "RPBE": 5.26, "optB86b-vdW": 5.14}, "directions": "That barrier is for travel in all three dimensions.", "agreement": "r²SCAN, PBEsol, RPBE and optB86b-vdW put the migration barrier from 2.17 to 2.40 eV, a spread of 10% of r²SCAN's value."}, "rates": {"about": "Each is log₁₀ of a rate in s⁻¹, as ν exp(−E/kT) with that functional's energy. ν is 5.6 THz, the frequency in a sine-shaped well of the limiting hop's r²SCAN height, length and mass. That leaves out the entropy and the number of equivalent hops, which can add two or more decades, and an error of 0.1 eV is 0.75 decades at 400 °C.", "one interstitial's passages over the highest saddle": {"100 °C": {"r²SCAN": -19.6, "PBEsol": -19.7, "RPBE": -16.6, "optB86b-vdW": -18.1}, "400 °C": {"r²SCAN": -5.2, "PBEsol": -5.2, "RPBE": -3.5, "optB86b-vdW": -4.4}, "800 °C": {"r²SCAN": 1.5, "PBEsol": 1.5, "RPBE": 2.5, "optB86b-vdW": 2.0}}}, "the lowest form, in r²SCAN": {"form": "The guest lies off the sites, 2.3 Å from the nearest.", "guest's nearest atoms' distances, Å": {"Si": [2.47, 2.47, 2.47, 2.47, 2.47, 2.47, 2.47, 2.47], "Co": [2.65, 2.65, 2.65, 2.65, 2.65, 2.65]}, "guest's Bader charge, e": 0.73, "guest's Bader volume, Å³": 5.3, "guest's moment, μB": 0.0, "relaxation volume, Å³": 12.8, "atoms around the guest (x y z from it, Å)": "Si -1.42 -1.42 -1.42; Si 1.42 1.42 1.42; Si 1.42 -1.43 -1.43; Si 1.43 1.43 -1.42; Si -1.43 -1.43 1.42; Si -1.43 1.42 -1.43; Si -1.42 1.43 1.43; Si 1.43 -1.42 1.43; Co 2.65 0.00 0.00; Co -2.65 0.00 0.00; Co 0.00 2.65 0.00; Co 0.00 0.00 -2.65; Co 0.00 -2.65 0.00; Co 0.00 0.00 2.65"}, "the highest saddle, in r²SCAN": {"on a hop in which": "an atom of Co moves 2.47 Å", "that atom's nearest atoms' distances, Å": {"Si": [2.19, 2.19, 2.22, 2.22], "Na": [2.77]}, "guest's nearest atoms' distances, Å": {"Si": [2.45, 2.45, 2.45, 2.45, 2.51, 2.51, 2.53, 2.53], "Co": [2.63, 2.63, 2.72, 2.73, 2.75, 2.77]}, "guest's Bader charge, e": 0.74, "guest's Bader volume, Å³": 5.5, "guest's moment, μB": 0.0, "relaxation volume, Å³": 19.4, "atoms around the guest (x y z from it, Å)": "Si -1.47 -1.03 1.67; Si 1.50 -1.18 -1.54; Si 1.50 -1.17 1.54; Si -1.47 -1.04 -1.67; Si -1.37 1.54 1.42; Si -1.38 1.54 -1.42; Si 1.41 1.54 1.42; Si 1.42 1.55 -1.41; Co 2.63 0.07 0.00; Co -2.63 0.02 0.00; Co 0.05 0.15 -2.72; Co 0.05 0.15 2.72; Co 0.01 2.75 0.00; Co -1.23 -2.49 0.00"}, "path": {"about": "Energies here are r²SCAN's with the quicker settings, over form A, which is the lowest with the final ones. These hops can be repeated without end, and each round advances the guest by 3.76 Å along [1 -1 0] on average.", "forms": {"A": {"energy, eV": 0.0, "form": "The guest lies off the sites, 2.3 Å from the nearest."}, "B": {"energy, eV": 1.25, "form": "The guest lies off the sites, 2.17 Å from the nearest. Empty or shared site: Co (2.4 Å from the guest). An atom of Co (3.4 Å from the guest) lies off the sites, 2.3 Å from an atom of Si."}, "C": {"energy, eV": 0.7, "form": "The guest is on a site of Co, 0.22 Å from its centre. An atom of Co (2.6 Å from the guest) lies off the sites, 2.34 Å from an atom of Si."}}, "hops": [{"from": "A", "to": "B", "in which": "an atom of Co moves 2.47 Å", "top, eV": 2.32}, {"from": "B", "to": "C", "in which": "the guest moves 2.44 Å", "top, eV": 1.55}, {"from": "C", "to": "B", "in which": "the guest moves 2.44 Å", "top, eV": 1.55}, {"from": "B", "to": "A", "in which": "an atom of Co moves 2.47 Å", "top, eV": 2.32}]}, "run_times": ["r²SCAN relaxation of the perfect supercell, in our DFT code (192 atoms): 121 s on 16 vCPUs (AMD EPYC).", "r²SCAN single points at the full cutoff, on the fine mesh with a search for lower electronic states, and on the coarse mesh, in our DFT code, 3 runs (192 to 193 atoms): 898 to 2,819 s each on 32 vCPUs (AMD EPYC, Intel Xeon).", "single points in PBEsol, RPBE, optB86b-vdW, in our DFT code, 2 runs (192 to 193 atoms): 211 to 734 s each on 8 vCPUs (AMD EPYC).", "relaxations of a reference crystal or molecule in each functional, in our DFT code, 8 runs (2 to 8 atoms): 6 to 29 s each on 8 vCPUs (AMD EPYC).", "a search for forms and paths with the learned potential PET-OMat-S 1.0, which only proposes structures, 2 runs (193 atoms): 1,160 to 1,198 s each on 8 vCPUs (Intel Xeon).", "a stretch of the search for the lowest path, which is many r²SCAN relaxations and elastic bands, in our DFT code, 2 runs (193 atoms): 918 to 2,940 s each on 16 vCPUs (Intel Xeon)."]}